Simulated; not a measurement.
{"formula": "Sr2PN3", "space_group": "Cmcm", "property": "orbital make-up of the electronic states", "method": {"name": "r²SCAN, with Löwdin's projections of the states", "program": "our DFT code", "known_error": "In our tests on 61 crystals, our DFT code and VASP agreed within 0.05 eV on a centre and 1 point on a share nine times in ten, but another choice of orbitals often changes a share by 10 to 60% of itself, and typically moves a centre by 0.1 eV, or by 0.3 for an early metal's d and 0.7 for a metal's p."}, "notes": ["Our DFT code projects the states on free atoms' orbitals, made orthogonal by Löwdin's method, and our own script averages over energy, so counts and shares are approximate.", "A shell's centre is the mean energy of the middle 80% of its filled states, over all its element's atoms, and its marks are the means around their 10% and 90% points. Its count includes its share of the bonds, so a formally empty shell has one too.", "What a shell has below the lowest energy that is counted, as in the 2s bands of N, O and F, is left out, so its count can be short.", "Energies are from the valence-band top, and states are counted down to −12 eV. A shell may have gaps between its marks, so its centre is a mean and needn't be a level. Weight in a distant band can pull a mark far out, and the centre too.", "The shares of the highest filled and the lowest empty state are means over any states that are degenerate with them. Those within 0.3 eV can differ, since a flatter band nearby can outweigh that state.", "The rest of the states lies in shells that aren't named, such as most elements' outer s, or in no orbital, as between the atoms. Most metals' empty p shells aren't projected on, so their neighbours' counts and shares take in part of that weight.", "The empty d shell of Sr is projected on for the shares, and not for the counts.", "The d shell of Sr is wide enough to take in part of the neighbours' states, so its weight in the filled states can be too high.", "The remaining notes are on the crystal's structure and ground state.", "The gap in r²SCAN is typically 20 to 30% too narrow, by our tests."], "caution": "The crystal's structure or ground state is in some doubt; see the notes after the results.", "values": {"filled_shells": {"P 3p": {"electrons_per_atom": 1.3, "centre_eV": -6.15, "lower_mark_eV": -9.9, "upper_mark_eV": -2.7}, "N 2p": {"electrons_per_atom": 4.6, "centre_eV": -2.7, "lower_mark_eV": -6.4, "upper_mark_eV": -0.6}}, "shares_within_0.3_eV_of_the_valence_band_top_percent": {"N 2p": 89, "Sr 4d": 8, "the rest": 2}, "shares_within_0.3_eV_of_the_conduction_band_bottom_percent": {"Sr 4d": 84, "N 2p": 6, "P 3p": 2, "the rest": 8}, "shares_of_the_highest_filled_state_percent": {"N 2p": 95, "Sr 4d": 2, "the rest": 2}, "shares_of_the_lowest_empty_state_percent": {"Sr 4d": 85, "N 2p": 7, "P 3p": 1, "the rest": 7}}, "structure": {"cell": {"a": 11.311, "b": 5.995, "c": 5.348}, "sites": [["Sr", "8g", 0.149, 0.2711, 0.25], ["P", "4c", 0, 0.8291, 0.25], ["N", "4a", 0, 0, 0], ["N", "8g", 0.1256, 0.697, 0.25]], "relaxed_in": "r²SCAN", "starting_structure": "a guess, made by putting other elements into another crystal's structure, and relaxing or resizing it with learned potentials"}, "ground_state": {"method": "r²SCAN", "program": "our DFT code", "energy_above_hull_meV_per_atom": 96, "magnetic_order": "none"}, "notes_on_the_results": {"notes": ["The remaining notes are on the crystal's structure and ground state.", "The crystal lies 96 meV per atom above another structure of this formula, one built by analogy with a form of Ca₂PN₃, in space group Cmce."]}, "run_times": {"this_property": ["Our DFT code, r²SCAN single point with density of states, 2 runs (12 atoms, 5×5×5 k-mesh, 11×11×11 k-mesh for the density of states): 13 to 16 s each on 16 vCPUs (AMD EPYC).", "Of these, the runs added for the analysis of the shells (methods run: r²SCAN) used 3.5 vCPU-minutes.", "Of these, the runs added for the analysis of the band edges (methods run: r²SCAN) used 4.3 vCPU-minutes.", "A calculation may also rest on runs that weren't added for it."]}}